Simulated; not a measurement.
{"formula": "Ba5In2As", "space_group": "I4/mcm", "property": "orbital make-up of the electronic states", "method": {"name": "r²SCAN, with Löwdin's projections of the states", "program": "our DFT code", "known_error": "In our tests on 61 crystals, our DFT code and VASP agreed within 0.05 eV on a centre and 1 point on a share nine times in ten, but another choice of orbitals often changes a share by 10 to 60% of itself, and typically moves a centre by 0.1 eV, or by 0.3 for an early metal's d and 0.7 for a metal's p."}, "notes": ["Our DFT code projects the states on free atoms' orbitals, made orthogonal by Löwdin's method, and our own script averages over energy, so counts and shares are approximate.", "A shell's centre is the mean energy of the middle 80% of its filled states, over all its element's atoms, and its marks are the means around their 10% and 90% points. Its count includes its share of the bonds, so a formally empty shell has one too.", "Energies are from the Fermi level, and states are counted down to −17 eV. A shell may have gaps between its marks, so its centre is a mean and needn't be a level. Weight in a distant band can pull a mark far out, and the centre too.", "Densities of states are of both spins, and are converged to about 5%, except beside narrow peaks and in dips. Those at the Fermi level are averaged over about 0.1 eV, so beside a steep edge they take in its tail.", "The rest of the states lies in shells that aren't named, such as most elements' outer s, or in no orbital, as between the atoms. Most metals' empty p shells aren't projected on, so their neighbours' counts and shares take in part of that weight.", "The empty d shell of Ba is projected on for the shares, and not for the counts.", "The d shell of Ba is wide enough to take in part of the neighbours' states, so its weight at the Fermi level can be too high.", "These states are calculated without spin–orbit coupling, which would split Ba 5p and In 5p."], "caution": "The crystal's structure or ground state is in some doubt; see the notes after the results.", "values": {"filled_shells": {"Ba 5p": {"electrons_per_atom": 6.0, "centre_eV": -14.35, "lower_mark_eV": -14.7, "upper_mark_eV": -14.0}, "In 5s": {"electrons_per_atom": 1.5, "centre_eV": -4.98, "lower_mark_eV": -6.0, "upper_mark_eV": -3.3}, "In 5p": {"electrons_per_atom": 3.2, "centre_eV": -0.91, "lower_mark_eV": null, "upper_mark_eV": -0.2}, "As 4s": {"electrons_per_atom": 1.9, "centre_eV": -9.82, "lower_mark_eV": -9.9, "upper_mark_eV": -9.8}, "As 4p": {"electrons_per_atom": 4.9, "centre_eV": -1.87, "lower_mark_eV": -2.2, "upper_mark_eV": -1.1}}, "states_at_the_fermi_level_per_eV_per_atom": 0.59, "mean_states_per_eV_per_atom_in_ranges_from_the_fermi_level": {"−1.5 to 0 eV": 0.75, "−0.3 to 0 eV": 1.05, "0 to 0.3 eV": 0.57, "0 to 1.5 eV": 0.96}, "shares_at_the_fermi_level_percent": {"Ba 5d": 52, "In 5p": 35, "As 4p": 1, "In 5s": 1, "the rest": 11}, "states_at_the_fermi_level_per_eV_per_atom_of_its_element": {"Ba 5d": 0.49, "In 5s": 0.023, "In 5p": 0.84, "As 4s": 0.006, "As 4p": 0.061}}, "structure": {"cell": {"a": 8.843, "c": 16.882}, "sites": [["Ba", "4c", 0, 0, 0], ["Ba", "16l", 0.1764, 0.6764, 0.1519], ["In", "8h", 0.3852, 0.8852, 0], ["As", "4a", 0, 0, 0.25]], "relaxed_in": "r²SCAN", "starting_structure": "a guess, made by putting other elements into a known structure and scaling its cell"}, "ground_state": {"method": "r²SCAN", "program": "our DFT code", "energy_above_hull_meV_per_atom": 70, "magnetic_order": "ferromagnetic", "kind_of_order_is_decided_in_this_method": false}, "notes_on_the_results": {"notes": ["Part of In 5p lies far down, among the s bands, which pull its lower mark down to −5.0 eV, so that isn't given as a value.", "Within 1.5 eV of the Fermi level the density of states, per eV and atom and averaged over about 0.1 eV, is highest (1.56) at the upper end of that range. Within 1.5 eV of the Fermi level it is lowest (0.20) at the lower end of that range.", "The remaining notes are on the crystal's structure and ground state.", "The magnetic order is undecided, since the lowest states are too close to rank with confidence. DFT often gives a metal weak moments that the real one lacks, so this one's may not be real."]}, "run_times": {"this_property": ["Our DFT code, r²SCAN single point with density of states, 4 runs (16 atoms, 9×9×9 k-mesh for the density of states, spin-polarised): from 2.4 min (5×5×5 k-mesh) to 3.7 min (7×7×7 k-mesh) on 16 vCPUs, summing to 12 min.", "Of these, the runs added for the analysis of the shells (methods run: r²SCAN) used 97 vCPU-minutes.", "Of these, the runs added for the analysis of the Fermi level (methods run: r²SCAN) used 97 vCPU-minutes.", "A calculation may also rest on runs that weren't added for it."]}}